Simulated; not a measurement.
{"subject": "Segregation of Ge to the Σ3 (111)[1-10] symmetric tilt boundary of Mo (bcc)", "series": ["Guests at the Σ3 (111)[1-10] symmetric tilt boundary of Mo (bcc), in which the guest changes", "Ge at the grain boundaries of Mo (bcc), in which the boundary changes", "Ge at the Σ3 (111)[1-10] symmetric tilt boundary of bcc metals, in which the host changes"], "method": "Plane-wave PAW r²SCAN, at a cutoff of 450 eV, with no spin–orbit coupling, zero-point energy or entropy. The periodic cell has 120 sites and one guest for every 0.69 nm² of the boundary, 8.9 Å from its images. Its size is fixed, and its second boundary, whose atoms are held, is 13.9 Å away. The learned potential PET-MAD proposed forms at the boundary from 24 starts. r²SCAN relaxed 6 of those forms, mostly the likeliest to be lowest. The perfect crystal, in a cell of 128 sites, was searched likewise. The starts had the guest both on sites and in holes, and an atom that it replaces goes to the perfect crystal. The boundary has more symmetry than the whole cell, so some of the forms that were relaxed may be near copies. Only the lowest of any that match is listed. A guest beside a vacancy wasn't tried, and a large one may lie lower there. Relaxations ran to 0.015 eV/Å, looser than the program's default, on 6 k-points with a Gaussian smearing of 0.25 eV. Each energy is a single point on 30 k-points, at a smearing of 0.15 eV, with a search for lower electronic states, extrapolated to no smearing. In those the program solves a few k-points and interpolates to the rest, which isn't its default, and the search's trials take a coarser mesh. The other cells' meshes are about as dense. The other methods are such single points on r²SCAN's lowest structures, scaled to their own volume of Mo: PBEsol (300 eV, lengths × 0.9932) and RPBE (300 eV, lengths × 1.008). Neighbours are an element's atoms up to 1.25 times as far as its nearest. A segregation energy is a form's energy less that of the guest's lowest form in the perfect crystal, so a negative one means that the boundary binds it. Whether the guest would dissolve or precipitate isn't tested.", "known_errors": "In our tests on 14 cases in metals, twice the area moved the lowest segregation energy by 0.04 eV on average (6% of the mean size, and at most 0.20 eV), and the change in the work of separation by 0.05 eV on average (5% of the mean size, and at most 0.39 eV). Harder searches on other potentials found a form over 0.05 eV lower, in the bulk or at the boundary, in none of 40 random cases, and on the faces in 1 of 40.", "lab_check": "This sort missed its lab check, of segregation energies in metals. Differences between guests' enthalpies in one metal were off by 0.43 eV, or 139% of their measured size. The median of three of our higher-energy boundaries stood for a polycrystal. Ours is the lowest site's energy at 0 K, while a measurement is made hot, and averages over many sites.", "clean_boundary": {"method": "r²SCAN", "crystal": "bcc", "sigma": 3, "disorientation_deg": 60.0, "energy_J_m2": 2.026, "excess_volume_A": 0.26, "work_of_separation_J_m2": 4.41, "roomiest_hole_radius_A": 2.1, "roomiest_hole_radius_in_the_bulk_A": 1.76, "repeat_in_coincidence_cells": 1, "found_by": "A search of 2,861 trials on interatomic potentials, ranked by the learned PET-MAD, varied the grains' slide, the boundary's number of atoms and its repeat, at the crystal's composition. r²SCAN relaxed the lowest candidates, and this is the lowest of those that ended soundly, or the simplest that ties with it. Another form lies within 3% of its energy."}, "in_the_perfect_crystal": [{"form": "in place of Mo", "r²SCAN": {"site_without_the_guest": {"neighbours": "14 Mo at a mean 2.91 Å", "Voronoi_volume_A3": 15.6}, "guest_to_neighbours_A": {"Mo": [2.75, 2.75, 2.75, 2.75, 2.76, 2.76, 2.76, 2.76, 3.12, 3.12, 3.12, 3.12, 3.12, 3.12]}, "guest_Voronoi_volume_A3": 15.9, "largest_move_of_the_host_A": 0.03, "guest_Bader_charge_e": -0.57}}], "at_the_boundary": [{"form": "in place of Mo, 1.2 Å from the plane (the tightest site)", "r²SCAN": {"site_without_the_guest": {"neighbours": "10 Mo at a mean 2.76 Å", "Voronoi_volume_A3": 15.4}, "guest_to_neighbours_A": {"Mo": [2.46, 2.53, 2.66, 2.66, 2.67, 2.79, 2.86, 2.93, 2.94, 2.95, 3.05]}, "guest_Voronoi_volume_A3": 15.2, "largest_move_of_the_host_A": 0.12, "guest_Bader_charge_e": -0.75, "segregation_energy_eV": -0.91}}, {"form": "in place of Mo, on the plane (the roomiest site)", "r²SCAN": {"site_without_the_guest": {"neighbours": "14 Mo at a mean 3.00 Å", "Voronoi_volume_A3": 18.1}, "guest_to_neighbours_A": {"Mo": [2.78, 2.78, 2.84, 2.84, 2.84, 2.86, 2.95, 2.97, 3.08, 3.1, 3.21, 3.25, 3.33, 3.33]}, "guest_Voronoi_volume_A3": 18.3, "largest_move_of_the_host_A": 0.05, "guest_Bader_charge_e": -0.52, "segregation_energy_eV": -0.48}}, {"form": "interstitial, on the plane", "r²SCAN": {"nearest_site_of_the_clean_cell_A": 1.92, "guest_to_neighbours_A": {"Mo": [2.35, 2.35, 2.66, 2.66, 2.66, 2.8, 2.8, 2.83, 2.85, 2.91, 2.92]}, "guest_Voronoi_volume_A3": 13.9, "largest_move_of_the_host_A": 0.43, "guest_Bader_charge_e": -0.64, "segregation_energy_eV": -0.36}}, {"form": "in place of Mo, 1.9 Å from the plane", "r²SCAN": {"site_without_the_guest": {"neighbours": "13 Mo at a mean 2.93 Å", "Voronoi_volume_A3": 17.0}, "guest_to_neighbours_A": {"Mo": [2.68, 2.68, 2.69, 2.76, 2.76, 2.77, 2.79, 3.04, 3.13, 3.15, 3.17, 3.22]}, "guest_Voronoi_volume_A3": 17.2, "largest_move_of_the_host_A": 0.06, "guest_Bader_charge_e": -0.55, "segregation_energy_eV": -0.3}}], "lowest_form": {"segregation_energy_eV": {"r²SCAN": -0.91, "PBEsol": -0.75, "RPBE": -0.77}, "agreement": "The methods agree on the sign. In r²SCAN, PBEsol and RPBE the boundary binds the guest. They span 0.16 eV, or 18% of the largest."}, "cohesion": {"method": "The cell is parted at the weakest cut that was found for the clean boundary (others may be as weak) by 13 Å of vacuum, with a dipole correction, and relaxed. The change in the work of separation is the guest's energy on the faces less that in its lowest form at the boundary (Rice and Wang's measure), so a positive one strengthens it and a negative one embrittles it. This is ideal brittle parting, with no plasticity, and it matters only as far as the guest gathers there. r²SCAN relaxed 3 of the potential's forms on the faces.", "lab_check": "This sort passed its lab check, of the sign of a guest's effect on cohesion in metals. Most of those measurements are loose, and the size of the change is unchecked.", "with_the_guest_in_its_lowest_form_on_or_just_under_either_face": {"form": "added, 0.9 Å beyond the outermost plane of a face", "r²SCAN": {"guest_to_neighbours_A": {"Mo": [2.61, 2.73, 2.73, 2.74, 3.02, 3.02, 3.02]}, "largest_move_of_the_host_A": 0.23, "guest_Bader_charge_e": -0.58, "change_in_work_function_eV": 0.24, "segregation_energy_eV": -1.85}, "change_in_work_of_separation_eV_per_guest": {"r²SCAN": -0.95, "PBEsol": -0.94, "RPBE": -0.97}, "at_this_coverage": {"r²SCAN": {"J_m2": -0.22, "percent_of_the_clean_work": -5.0}}, "agreement": "The methods agree on the sign. In r²SCAN, PBEsol and RPBE it lowers the work of separation of the boundary. They span 0.03 eV, or 3% of the largest."}, "with_the_guest_left_where_that_cut_finds_it": {"form": "in place of Mo, 0.6 Å beneath the outermost plane of a face, though open to the vacuum", "r²SCAN": {"site_without_the_guest": {"neighbours": "10 Mo at a mean 2.79 Å"}, "guest_to_neighbours_A": {"Mo": [2.69, 2.69, 2.69, 2.73, 2.74, 2.74, 2.84, 3.15, 3.15, 3.16]}, "largest_move_of_the_host_A": 0.09, "guest_Bader_charge_e": -0.67, "change_in_work_function_eV": -0.09, "segregation_energy_eV": -1.0}, "change_in_work_of_separation_eV_per_guest": {"r²SCAN": -0.09, "PBEsol": -0.16, "RPBE": -0.17}, "at_this_coverage": {"r²SCAN": {"J_m2": -0.02, "percent_of_the_clean_work": -0.5}}, "agreement": "The methods agree on the sign. In r²SCAN, PBEsol and RPBE it lowers the work of this parting, which isn't the easiest. They span 0.08 eV, or 47% of the largest."}}, "structure": {"about": "The lowest form at the boundary, relaxed in r²SCAN, in Å, from the guest outwards. The boundary is normal to z.", "cell": [[8.912, 0.0, 0.0], [4.456, 7.718, 0.0], [0.0, 0.0, 27.811]], "atoms": "Ge 0.00 0.00 0.00; Mo -0.08 0.26 -2.44; Mo 0.01 0.01 2.53; Mo -2.24 1.31 0.58; Mo 0.01 -2.60 0.59; Mo 2.26 1.30 0.58; Mo 2.15 -1.13 -1.37; Mo -2.25 -1.13 -1.36; Mo -2.19 -1.27 1.47; Mo 2.21 -1.27 1.47; Mo 0.01 2.56 1.48; Mo -0.04 2.73 -1.36; Mo -0.09 -2.31 -3.28; Mo 2.14 1.56 -3.25; Mo -2.22 1.30 3.33; Mo 0.01 -2.57 3.34; Mo 2.25 1.30 3.34; Mo -2.31 1.55 -3.23; Mo 2.26 3.85 -0.13; Mo 4.47 0.03 -0.14; Mo 2.12 -1.00 -4.19; Mo 2.14 -3.56 -2.55; Mo -2.31 -1.00 -4.19; Mo -2.22 -1.28 4.24; Mo -2.33 -3.57 -2.55; Mo 2.25 -1.28 4.24; Mo 0.01 2.59 4.24; Mo -0.09 2.84 -4.18; Mo 4.36 0.26 -2.57; Mo -2.23 -3.84 2.44; Mo -4.45 0.00 2.44; Mo -0.09 0.28 -5.11; Mo -4.45 -2.55 0.52; Mo 0.01 0.01 5.17; Mo 4.42 2.71 -1.33; Mo 4.47 2.58 1.53; Mo -4.54 -2.31 -3.27; Mo -4.44 -2.56 3.29; Mo -0.10 -2.29 -6.01; Mo 2.13 1.57 -6.01; Mo -2.21 1.30 6.07; Mo 0.01 -2.56 6.07; Mo 2.24 1.30 6.07; Mo 2.14 -3.59 -5.13; Mo -2.32 1.56 -6.01; Mo 4.47 2.58 4.23; Mo -2.32 -3.59 -5.13; Mo 4.36 2.85 -4.19; Mo 4.37 0.27 -5.13; Mo -2.22 -3.85 5.15; Mo -4.44 0.00 5.15; Mo 2.13 -1.01 -6.91; Mo -2.32 -1.01 -6.91; Mo -2.21 -1.28 6.98; Mo 2.24 -1.28 6.98; Mo 0.01 2.58 6.98; Mo -0.09 2.85 -6.92; Mo 6.67 3.85 -0.13; Mo -0.09 0.28 -7.83; Mo -4.55 -2.30 -6.01; Mo 0.02 0.01 7.90; Mo -4.44 -2.57 6.06; Mo -6.66 -3.84 2.44; Mo 4.36 2.85 -6.92; Mo 4.47 2.58 6.98; Mo 2.13 -3.58 -7.84; Mo -2.32 -3.58 -7.84; Mo 4.36 0.28 -7.84; Mo -0.09 -2.30 -8.75; Mo -2.21 -3.85 7.89; Mo -4.44 0.01 7.89; Mo 2.13 1.56 -8.75; Mo 0.01 -2.56 8.78; Mo -2.22 1.30 8.78; Mo 2.24 1.30 8.78; Mo -2.32 1.56 -8.74; Mo -6.66 -3.85 5.15; Mo 2.13 -1.01 -9.67; Mo -2.32 -1.01 -9.67; Mo -2.21 -1.28 9.72; Mo 0.02 2.58 9.71; Mo 2.25 -1.28 9.71; Mo -0.10 2.85 -9.67; Mo -4.55 -2.30 -8.75; Mo -4.44 -2.56 8.78; Mo -0.10 0.28 -10.57; Mo 0.01 0.02 10.65; Mo 4.36 2.85 -9.67; Mo 4.47 2.58 9.71; Mo -6.67 -3.85 7.89; Mo 2.13 -3.58 -10.57; Mo -2.32 -3.58 -10.57; Mo 4.36 0.28 -10.57; Mo -2.22 -3.84 10.65; Mo -4.44 0.02 10.65; Mo 0.02 -2.56 11.35; Mo -2.21 1.30 11.35; Mo 2.24 1.30 11.35; Mo -0.09 -2.30 -11.46; Mo 2.14 1.56 -11.46; Mo -2.32 1.56 -11.46; Mo -4.44 -2.56 11.35; Mo -4.55 -2.30 -11.46; Mo 2.13 -1.01 -12.39; Mo -2.32 -1.01 -12.39; Mo -0.10 2.85 -12.39; Mo 2.19 -1.14 12.57; Mo -2.27 -1.14 12.57; Mo -0.04 2.72 12.57; Mo -6.67 -3.84 10.65; Mo -0.09 0.27 -13.33; Mo 4.36 2.85 -12.39; Mo 4.42 2.72 12.57; Mo -0.10 -2.30 13.78; Mo 2.14 -3.59 -13.33; Mo -2.32 -3.59 -13.33; Mo 2.13 1.56 13.78; Mo 4.36 0.27 -13.33; Mo -2.32 1.56 13.78; Mo -4.55 -2.30 13.78"}, "run_times": ["relaxations with the learned potential PET-MAD, which propose the guest's sites, 3 runs (120 to 128 atoms): 70 to 90 s each on 16 vCPUs (AMD EPYC, Intel Xeon).", "r²SCAN relaxation, 12 runs (120 to 129 atoms): 168 to 1,544 s each on 8 vCPUs (AMD EPYC, Intel Xeon).", "r²SCAN single point, with a search for lower electronic states, in the DFT code, 8 runs (120 to 128 atoms): 340 to 1,627 s each on 16 vCPUs (AMD EPYC, Intel Xeon).", "PBEsol stresses of the perfect crystal, for its lattice, in the DFT code (1 atoms): 5 s on 16 vCPUs (AMD EPYC).", "PBEsol single point, with a search for lower electronic states, in the DFT code, 4 runs (120 to 128 atoms): 23 to 28 s each on one H100.", "PBEsol single point, with a search for lower electronic states, in the DFT code (128 atoms): 144 s on 16 vCPUs (AMD EPYC).", "RPBE stresses of the perfect crystal, for its lattice, in the DFT code (1 atoms): 4 s on 16 vCPUs (AMD EPYC).", "RPBE single point, with a search for lower electronic states, in the DFT code, 2 runs (128 atoms): 100 to 253 s each on 16 vCPUs (AMD EPYC).", "r²SCAN single point, with a search for lower electronic states, in the DFT code, 2 runs (120 atoms): 47 to 62 s each on one H200.", "PBEsol single point, with a search for lower electronic states, in the DFT code, 2 runs (120 atoms): 24 s each on one H200.", "RPBE single point, with a search for lower electronic states, in the DFT code, 4 runs (120 to 121 atoms): 20 to 31 s each on one H100.", "RPBE single point, with a search for lower electronic states, in the DFT code (120 atoms): 23 s on one H200.", "r²SCAN relaxation, in which at least one calculation stopped for want of memory, 5 runs: 527 to 2,330 s each on 8 vCPUs (AMD EPYC, Intel Xeon).", "r²SCAN relaxation (120 atoms): 19 s on one H200.", "r²SCAN relaxation, 4 runs (120 to 121 atoms): 16 to 26 s each on one H100.", "r²SCAN single point, with a search for lower electronic states, in the DFT code, 3 runs (120 to 121 atoms): 66 to 72 s each on one H100."]}